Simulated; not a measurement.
{"property": "nucleation of a metal on a surface: a small cluster, flat against heaped", "metal": "Au", "atoms": 6, "substrate": "W(110)", "series": ["Au clusters on W(110), by the number of atoms", "Clusters of 6 atoms on W(110), by the metal", "Clusters of 6 Au atoms, by the substrate"], "slab": "The slab was cut from the bulk crystal, and its lowest 48 atoms are held. Its cell has 96 atoms.", "method": "Plane-wave PAW DFT, with a dipole correction, a 3×3 k-mesh and 0.15 eV of Gaussian smearing, from which the energies are extrapolated to none. r²SCAN+rVV10 (cutoff 450 eV) chose the structures. RPBE (420 eV) and PBEsol (420 eV) relaxed those again wherever they give a value, with no wider search. Each of these has its own lattice constant. In the DFT code each final energy had a search for lower electronic states with collinear spins, which doesn't try every magnetic order. There is no spin–orbit, zero-point or thermal term, and no vibrations were calculated. The free atom is in each method's lowest state, which needn't be the real atom's.", "search": "The learned potentials PET-MAD-S v1.6.0 and PET-OMat-S v1.0.0 (with D3) relaxed 200 random, grown and altered starts, and any that split or came within 4.3 Å of its periodic image was dropped. r²SCAN+rVV10 at 450 eV on a 2×2 k-mesh shifted off Γ began to relax 20 of their low structures, and went on with 8, of which 4 had the full settings. A potential also chose some of the relaxations' steps, but every structure here ends on DFT's own forces (at most 0.06 eV/Å, or 0.08 in the other relaxed methods).", "definitions": "A cluster is heaped if an atom sits on top of others, or stands over 1.2 Å above one and clearly further from the slab, so an upright one counts. Any other is called flat, and can be tilted, puckered or even three-dimensional. Either may be a saddle. One under which a bond of the slab has parted counts apart, as reacted. Reactions, alloying and defects weren't searched for. But for their difference, the energies are of the lower of flat and heaped, and a positive binding is a gain.", "known_errors": "This method missed our own marks against measurements. In r²SCAN+rVV10, dimers' binding on metals had a median error of 47% (0.09 eV; always guessing the measured median gives 34%), too strong in 6 of 14, with the right sign in 10 of 11 changes over 0.1 eV. Lone atoms' binding, nearly all on metals, had a median error of 26% (0.53 eV; always guessing the measured median gives 15%), too strong in 21 of 26, with the right sign in 48 of 62 changes over 0.1 eV. Whether the flat cluster of six is the lower gave the observed wetting in 50 of 59 pairs, and wrongly said 'wets' in 9 and 'does not wet' in 0, while guessing that metals alone are wetted gets 50. No nitride, silica or passivated face was among these. A search of twice the effort from another seed, on 25 random pairs of this sort, ended over 0.1 eV lower for 8 of 129 structures and as much higher for 1 (by at most 1.2 eV, or 11% of that one's binding against free atoms). It found 6 forms that the first hadn't, and missed 3. With a denser mesh (and a metal one layer thicker) or a wider sheet, the binding per atom of 12 clusters of four against free atoms moved by at most 0.09 eV (2%). Heaped less flat moved by at most 0.11 eV (10% of its mean size), but for one case whose new search missed the lowest heap, by 2.0 eV.", "doubts": ["Some of these results are doubtful; see the notes after them."], "energies_eV": {"heaped less flat, for the whole cluster (positive if flat is lower)": {"r²SCAN+rVV10": 0.75, "RPBE": 0.53, "PBEsol": 0.83}, "binding per atom, against lone adatoms": {"r²SCAN+rVV10": 0.06, "RPBE": -0.07, "PBEsol": 0.1}, "binding of the last atom, against a lone adatom": {"r²SCAN+rVV10": 0.14, "RPBE": -0.11, "PBEsol": 0.19}, "energy per atom over the bulk metal": {"r²SCAN+rVV10": -0.45, "RPBE": -0.65, "PBEsol": -0.49}, "binding per atom, against free atoms": {"r²SCAN+rVV10": 4.27, "RPBE": 3.11, "PBEsol": 4.22}, "binding against two clusters, of 4 and 2 atoms": {"r²SCAN+rVV10": 0.14, "RPBE": -0.27, "PBEsol": 0.32}, "binding against two clusters, of 3 and 3 atoms": {"r²SCAN+rVV10": 0.2, "RPBE": -0.07, "PBEsol": 0.29}}, "agreement_on_the_sign": {"heaped less flat, for the whole cluster (positive if flat is lower)": "all 3 methods agree", "binding per atom, against lone adatoms": "the methods disagree"}, "structures_in_r²SCAN+rVV10": {"surface_cell_ang": [[10.95, -7.74], [7.3, 10.33]], "flat": {"shape": "planar", "raised_atoms": 0, "distances_between_neighbours_ang": [2.88, 2.89, 2.93, 2.94, 3.01, 3.02, 3.02, 3.04, 3.05], "each_atom's_nearest_in_the_slab_ang": ["W 2.69, W 2.71, W 2.77", "W 2.73, W 2.77, W 2.95", "W 2.69, W 2.70, W 2.78", "W 2.73, W 2.77, W 2.92", "W 2.65, W 2.73, W 3.05, W 3.05", "W 2.65, W 2.74, W 3.00"], "heights_over_the_clean_slab's_highest_atom_but_H_ang": [2.15, 2.21, 2.15, 2.22, 2.12, 2.12], "largest_move_of_a_slab_atom_but_H_ang": 0.11, "bader_charge_e": -2.88, "atoms'_Hirshfeld_moments_muB": [0.0, 0.0, 0.0, 0.0, 0.0, 0.0], "moment_of_the_cell_muB": 0.0, "work_function_eV": 4.68, "binding_within_the_cluster_lifted_off_and_frozen_eV": 9.55, "binding_of_that_frozen_cluster_to_the_slab_eV": 16.07, "distance_to_its_periodic_image_ang": 6.1, "atoms_from_its_middle_ang": ["Au 2.62 -2.84 -0.01", "Au -1.51 0.18 0.05", "Au -2.63 2.85 -0.01", "Au 1.52 -0.18 0.06", "Au 0.39 2.52 -0.04", "Au -0.38 -2.53 -0.04"], "nearest_slab_atoms_ang": ["W 0.42 -1.24 -2.21", "W -0.47 1.28 -2.22", "W -1.35 3.95 -2.10", "W 1.30 -3.92 -2.10", "W -3.25 1.23 -2.09", "W 3.21 -1.20 -2.09", "W 1.38 3.95 -2.15", "W -1.42 -3.92 -2.15", "W -2.34 -1.34 -2.11", "W 4.11 -3.87 -2.11", "W 2.30 1.37 -2.11", "W -4.14 3.89 -2.11"]}, "heaped": {"shape": "three-dimensional", "raised_atoms": 1, "distances_between_neighbours_ang": [2.68, 2.7, 2.71, 2.86, 2.88, 3.04, 3.15, 3.16, 3.23, 3.48], "each_atom's_nearest_in_the_slab_ang": ["W 2.71, W 2.73, W 2.74", "W 2.73, W 2.80, W 2.81", "W 4.21", "W 2.70, W 2.73, W 2.77", "W 2.66, W 2.71, W 2.90", "W 2.70, W 2.70, W 2.94"], "heights_over_the_clean_slab's_highest_atom_but_H_ang": [2.17, 2.21, 4.09, 2.17, 2.14, 2.14], "largest_move_of_a_slab_atom_but_H_ang": 0.1, "bader_charge_e": -2.53, "atoms'_Hirshfeld_moments_muB": [0.0, 0.0, 0.0, 0.0, 0.0, 0.0], "moment_of_the_cell_muB": 0.0, "work_function_eV": 4.74, "binding_within_the_cluster_lifted_off_and_frozen_eV": 9.9, "binding_of_that_frozen_cluster_to_the_slab_eV": 14.96, "distance_to_its_periodic_image_ang": 8.0, "atoms_from_its_middle_ang": ["Au 2.89 -1.34 -0.31", "Au 0.03 -1.31 -0.27", "Au -0.09 0.60 1.60", "Au -1.60 1.76 -0.32", "Au -2.84 -1.14 -0.35", "Au 1.62 1.42 -0.35"], "nearest_slab_atoms_ang": ["W -2.15 0.26 -2.50", "W 2.46 2.87 -2.46", "W 0.57 0.24 -2.54", "W 3.37 0.30 -2.42", "W -4.00 -2.37 -2.47", "W -1.25 -2.39 -2.42", "W 4.27 -2.35 -2.44", "W -0.27 2.87 -2.43", "W 1.47 -2.40 -2.41", "W -3.04 2.85 -2.42", "W -4.89 0.23 -2.45"]}}, "lone_adatom": {"binding_against_the_free_atom_eV": {"r²SCAN+rVV10": 4.21, "RPBE": 3.18, "PBEsol": 4.12}, "in_r²SCAN+rVV10": {"each_atom's_nearest_in_the_slab_ang": ["W 2.68, W 2.68, W 2.78"], "heights_over_the_clean_slab's_highest_atom_but_H_ang": [2.1], "largest_move_of_a_slab_atom_but_H_ang": 0.05, "bader_charge_e": -0.54, "atoms'_Hirshfeld_moments_muB": [0.0], "moment_of_the_cell_muB": 0.0, "work_function_eV": 4.82}}, "free_atom's_unpaired_electrons": {"r²SCAN+rVV10": 1.0, "RPBE": 1.0, "PBEsol": 1.0}, "bulk_metal_cohesive_energy_eV": {"r²SCAN+rVV10": 3.82, "RPBE": 2.46, "PBEsol": 3.73}, "clean_slab_in_r²SCAN+rVV10": {"work_function_eV": 4.98}, "other_runs": "Those of the lone adatom, the clean slab and the other references are in this pair's record of two atoms, and each smaller cluster's in its own.", "notes_on_the_results": {"doubts": ["With 4 and 6 Au a learned potential gave a lower structure that came too near its periodic image, such as an endless chain, so a larger cell may hold a lower and longer shape."]}, "run_times": ["search for a cluster's structures on the learned potential PET-MAD-S v1.6.0 (102 atoms): 311 s on 8 vCPUs (AMD EPYC).", "search for a cluster's structures on the learned potential PET-OMat-S v1.0.0 (102 atoms): 334 s on 8 vCPUs (AMD EPYC).", "r²SCAN+rVV10 points of a first look at a cluster (first steps chosen on PET-MAD-S v1.6.0, corrected to them), in the DFT code, 10 runs (102 atoms): 237 to 307 s each on 8 vCPUs (AMD EPYC).", "r²SCAN+rVV10 points of a first look at a cluster (first steps chosen on PET-OMat-S v1.0.0, corrected to them), in the DFT code, 10 runs (102 atoms): 226 to 304 s each on 8 vCPUs (AMD EPYC).", "r²SCAN+rVV10 points that relax a cluster (first steps chosen on PET-OMat-S v1.0.0, corrected to them), in the DFT code (102 atoms): 272 s on 8 vCPUs (AMD EPYC).", "r²SCAN+rVV10 points that relax a cluster, with the search for lower states (first steps chosen on PET-MAD-S v1.6.0, corrected to them), in the DFT code, 3 runs (102 atoms): 713 to 1,492 s each on 32 vCPUs (AMD EPYC, Intel Xeon).", "r²SCAN+rVV10 points that relax a cluster, with the search for lower states (first steps chosen on PET-OMat-S v1.0.0, corrected to them), in the DFT code (102 atoms): 801 s on 32 vCPUs (Intel Xeon).", "RPBE points that relax a cluster, with the search for lower states (first steps chosen on PET-MAD-S v1.6.0, corrected to them), in the DFT code (102 atoms): 372 s on 32 vCPUs (Intel Xeon).", "PBEsol points that relax a cluster, with the search for lower states (first steps chosen on PET-MAD-S v1.6.0, corrected to them), in the DFT code (102 atoms): 215 s on 32 vCPUs (Intel Xeon).", "r²SCAN+rVV10 single points of a cluster lifted off its slab, with the search for lower states, in the DFT code, 2 runs (6 atoms): 87 to 176 s each on 8 vCPUs (AMD EPYC).", "RPBE points that relax a cluster, with the search for lower states (first steps chosen on PET-OMat-S v1.0.0, corrected to them), in the DFT code (102 atoms): 491 s on 32 vCPUs (Intel Xeon).", "PBEsol points that relax a cluster, with the search for lower states (first steps chosen on PET-OMat-S v1.0.0, corrected to them), in the DFT code (102 atoms): 259 s on 32 vCPUs (AMD EPYC)."]}